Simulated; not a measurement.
{"material": "R-3m Ba₂NF(10-14) on Pnma LaScO₃(001)", "family": "junctions of semiconductors and insulators", "design": {"substrate": "LaScO3", "film": "Ba2NF", "fit": 1}, "method": "One abrupt interface between two stoichiometric slabs in vacuum, at 0 K, with the film strained to the substrate. Indices are on the axes of each space group's standard setting. Each crystal was relaxed beforehand in r²SCAN+rVV10 in VASP. The learned potential PET-MAD ranked its faces and endings, and with D3 chose the arrangement, and but for magnetic metals and some other magnets set the film's thinning and inner displacements and each slab's far face, which DFT holds as they are. r²SCAN+rVV10 in our DFT code (PAW, 480 eV, dipole correction) relaxed up to 6 Å on each side of the interface, and the same atoms of each slab alone, for up to three pairs of endings. The values are those of the pair with the highest work of separation less the cost of its two cuts, which is the potential's less what the bare slabs gain in DFT. Band edges are those of the unstrained bulk crystals in HSE06, plus any spin–orbit shift from r²SCAN in VASP, lined up by the atoms' potentials in each slab's middle, and followed to the interface along any field there.", "check_against_measurements": {"summary": "The valence offsets were compared with published measurements on 103 pairs, whatever face was measured, and the conduction offsets on 40, many of them derived from measured gaps. They were 0.91 and 0.93 eV off (root mean square). Half of the valence offsets were within 0.38 eV, but 19 missed by over 1 eV, and the worst by 3.9 eV. Sorted afterwards, those with a face that is said to be made neutral by a partly filled plane, or with a warning of a field, did no better than predicting no change, and those with a gap of over 6 eV were about 1.2 eV off. The work and the dipole are unchecked. About a fifth of the library was added after this comparison: most of its magnets, ordered alloys and semimetals, every crystal of over 24 atoms, and those with Pr, Nd or a noble gas.", "properties": {"valence offset": {"bar": "missed, with a mean error in a change of 0.92 eV, against a bar of 0.35 and 1.76 for predicting no change", "least_change_taken_as_resolved": "0.95 eV"}, "conduction offset": {"bar": "missed, with a mean error in a change of 0.70 eV, against a bar of 0.35 and 1.42 for predicting no change", "least_change_taken_as_resolved": "0.95 eV"}}}, "known_limit": "Our DFT code often warns that a k-mesh, which is shifted off Γ, lacks the crystal's symmetry. For 107 bulk crystals with that warning, the HSE06 gaps were within 0.1 eV of VASP's. Its effect on the slabs is untested.", "warnings": ["Nothing tests how far the two crystals would react in time, or whether this interface could be grown. Other faces, endings or oxygen contents can give very different values."], "substrate": {"formula": "LaScO3", "space_group": "Pnma", "lattice_lengths_A": [5.786, 8.083, 5.672], "face": "(001)", "cells_in_the_ending": 1, "outer_planes_before_relaxing": "O₂, O at 0.6 Å, La₂Sc₂ at 1.2 Å, O at 1.7 Å", "on_the_relaxed_bare_face": "each element's outermost atom lies at a depth of 0.0 Å for O, 0.6 Å for La and 0.9 Å for Sc", "hse06_gap_eV": 5.84, "r2scan_rvv10_gap_without_spin_orbit_coupling_eV": 4.51, "spin_orbit_coupling_included": true, "bare_ionisation_energy_eV": 6.61, "bare_electron_affinity_eV": 0.77}, "film": {"formula": "Ba2NF", "space_group": "R-3m", "lattice_lengths_A": [3.977, 3.977, 19.709], "face": "(10-14)", "cells_in_the_ending": 1, "outer_planes_before_relaxing": "Ba₂NF, Ba₂NF at 2.9 Å", "on_the_relaxed_bare_face": "each element's outermost atom lies at a depth of 0.0 Å for Ba, 0.2 Å for F and 0.4 Å for N", "note": "The lattice lengths are the unstrained crystal's, and the bare levels the strained film's.", "hse06_gap_eV": 1.84, "r2scan_rvv10_gap_without_spin_orbit_coupling_eV": 1.1, "spin_orbit_coupling_included": true, "bare_ionisation_energy_eV": 2.74, "bare_electron_affinity_eV": 0.91}, "fit": "3 cells of Ba₂NF(10-14) on 2 of LaScO₃(001), with [20-2-1] along [010], in 93.5 Å² and 236 atoms; the film is strained by +0.8% and −3.0% in the plane and +0.7% along its normal", "values": {"valence_offset_eV": 2.52, "conduction_offset_eV": -1.48, "work_of_separation_J_per_m2": 0.8, "shortest_distance_across_A": 2.36, "interface_dipole_eV": -1.35, "alignment": "straddling (type I), with the lower conduction edge in Ba₂NF and the higher valence edge in Ba₂NF"}, "standard_errors": {}, "definitions": {"valence_offset_eV": "The film's valence edge less the substrate's.", "conduction_offset_eV": "The film's conduction edge less the substrate's.", "work_of_separation_J_per_m2": "The energy to part the interface into two relaxed slabs, with the film still strained.", "shortest_distance_across_A": "The shortest distance between an atom of the substrate and one of the film.", "interface_dipole_eV": "How far joining raises the film's levels against the substrate's, from where a common vacuum level puts them."}, "search": ["the learned potential PET-MAD, with D3's dispersion, relaxed 30 placings of 2 pairs of endings, and has a work of separation of 0.91 J/m² for this one", "LaScO₃ ends, before relaxing and in one cell of its face, in O₂, O at 0.6 Å, La₂Sc₂ at 1.2 Å, O at 1.7 Å", "Ba₂NF ends, before relaxing and in one cell of its face, in Ba₂NF, Ba₂NF at 2.9 Å"], "other_endings": ["in the same DFT with LaScO₃ ending in O, O at 0.5 Å, O at 1.1 Å, La₂Sc₂ at 1.7 Å (the cut goes through a plane of O₂, and leaves it partly filled, with O), which ranks 0.20 J/m² behind: valence offset +2.97 eV, conduction offset −1.03 eV, dipole −1.30 eV and work of separation 0.72 J/m², with a bare ionisation energy of 7.02 eV for LaScO₃ and N–La nearest across (its joined cell's furthest atom, of O, moved 1.24 Å; less sure, for a rearranged joined cell and a rearranged bare slab)"], "bonding": "shortest distance across 2.36 Å (N–La, the film's atom first); contacts within 1.17 times their covalent radii and 0.7 Å of both atoms' shortest: N–La 2.1 per nm² at 2.36–2.49 Å, Ba–O 5.3 per nm² at 2.54–3.01 Å, Ba–Sc 2.1 per nm² at 3.40–3.84 Å", "structure": {"cell_A": [[0.0, 8.083, 0.0], [-11.572, 0.0, 0.0], [0.0, 0.0, 56.0]], "symbols": "O O O La Sc Sc La O O O O O O La Sc Sc La O O O O O O La Sc Sc La O O O O O O La Sc Sc La O O O O O O La Sc Sc La O O O O O O La Sc Sc La O O O O O O La Sc Sc La O O O O O O La Sc Sc La O O O O O O La Sc Sc La O O O O O O La Sc Sc La O O O O O O La Sc Sc La O O O O O O La Sc Sc La O O O O O O La Sc Sc La O O O O O O La Sc Sc La O O O Ba N F Ba Ba N F Ba Ba N F Ba Ba N F Ba Ba N F Ba Ba N F Ba Ba N F Ba Ba N F Ba Ba N F Ba Ba N F Ba Ba N F Ba Ba N F Ba Ba N F Ba Ba N F Ba Ba N F Ba Ba N F Ba Ba N F Ba Ba N F Ba Ba N F Ba Ba N F Ba Ba N F Ba Ba N F Ba Ba N F Ba Ba N F Ba", "substrate_atoms": 140, "positions_from_the_learned_potential_A": [[-3.76, 3.92, 7.28], [-3.76, 0.13, 7.28], [-5.68, 6.06, 7.72], [-2.74, 2.03, 8.09], [-5.59, 8.04, 8.18], [-5.59, 4.09, 8.18], [-3.02, 6.07, 8.02], [-0.25, 2.02, 8.32], [-1.66, 4.44, 9.29], [-1.66, 7.68, 9.29], [-4.66, 4.36, 9.91], [-4.66, 7.76, 9.91], [-3.11, 2.02, 10.39], [-0.28, 6.06, 10.86], [-2.87, 8.08, 10.95], [-2.87, 4.04, 10.95], [-5.53, 2.02, 11.01], [-2.69, 6.06, 11.51], [-1.19, 3.58, 12.12], [-1.19, 0.46, 12.12], [-4.07, 3.61, 12.62], [-4.07, 0.43, 12.62], [-5.6, 6.06, 13.22], [-2.64, 2.02, 13.72], [-5.79, 0.0, 13.78], [-5.79, 4.04, 13.78], [-3.15, 6.06, 13.84], [-0.19, 2.02, 14.34], [-1.71, 4.47, 14.94], [-1.71, 7.66, 14.94], [-4.61, 4.47, 15.46], [-4.61, 7.66, 15.46], [-3.08, 2.02, 16.05], [-0.25, 6.06, 16.55], [-2.89, 0.0, 16.62], [-2.89, 4.04, 16.62], [-5.53, 2.02, 16.68], [-2.71, 6.06, 17.18], [-1.18, 3.61, 17.77], [-1.18, 0.43, 17.77], [-4.07, 3.61, 18.3], [-4.07, 0.43, 18.3], [-5.6, 6.06, 18.89], [-2.64, 2.02, 19.39], [-5.79, 0.0, 19.45], [-5.79, 4.04, 19.45], [-3.15, 6.06, 19.52], [-0.19, 2.02, 20.02], [-1.71, 4.47, 20.61], [-1.71, 7.66, 20.61], [-4.6, 4.45, 21.13], [-4.6, 7.67, 21.13], [-3.11, 2.02, 21.76], [-0.28, 6.06, 22.13], [-2.92, 0.01, 22.32], [-2.92, 4.02, 22.32], [-5.5, 2.02, 22.29], [-2.72, 6.06, 22.8], [-1.03, 3.84, 23.16], [-1.03, 0.19, 23.18], [-4.05, 3.79, 24.08], [-4.04, 0.24, 24.09], [-5.62, 6.06, 25.0], [-2.87, 1.99, 25.7], [-5.98, 0.13, 25.07], [-5.99, 3.92, 25.04], [-3.14, 6.05, 25.06], [-0.19, 2.02, 25.32], [-1.85, 4.29, 26.04], [-1.85, 7.8, 26.05], [-9.55, 3.92, 7.28], [-9.54, 0.13, 7.28], [-11.46, 6.06, 7.72], [-8.52, 2.03, 8.09], [-11.37, 8.04, 8.18], [-11.37, 4.09, 8.18], [-8.81, 6.07, 8.02], [-6.04, 2.02, 8.32], [-7.45, 4.44, 9.29], [-7.45, 7.68, 9.29], [-10.45, 4.36, 9.91], [-10.45, 7.76, 9.91], [-8.9, 2.02, 10.39], [-6.06, 6.06, 10.86], [-8.65, 8.08, 10.95], [-8.65, 4.04, 10.95], [-11.32, 2.02, 11.01], [-8.47, 6.06, 11.51], [-6.98, 3.58, 12.12], [-6.98, 0.46, 12.12], [-9.86, 3.61, 12.62], [-9.86, 0.43, 12.62], [-11.38, 6.06, 13.22], [-8.43, 2.02, 13.72], [0.0, 0.0, 13.78], [0.0, 4.04, 13.78], [-8.93, 6.06, 13.84], [-5.97, 2.02, 14.34], [-7.5, 4.47, 14.94], [-7.5, 7.66, 14.94], [-10.39, 4.47, 15.46], [-10.39, 7.66, 15.46], [-8.87, 2.02, 16.05], [-6.04, 6.06, 16.55], [-8.68, 0.0, 16.62], [-8.68, 4.04, 16.62], [-11.32, 2.02, 16.68], [-8.49, 6.06, 17.18], [-6.97, 3.61, 17.77], [-6.97, 0.43, 17.77], [-9.86, 3.61, 18.3], [-9.86, 0.43, 18.3], [-11.38, 6.06, 18.89], [-8.43, 2.02, 19.39], [0.0, 0.0, 19.45], [0.0, 4.04, 19.45], [-8.93, 6.06, 19.52], [-5.97, 2.02, 20.02], [-7.5, 4.47, 20.61], [-7.5, 7.66, 20.61], [-10.35, 4.47, 21.12], [-10.35, 7.66, 21.12], [-8.88, 2.02, 21.74], [-6.01, 6.06, 22.24], [-8.67, 0.03, 22.32], [-8.67, 4.01, 22.31], [-11.29, 2.01, 22.32], [-8.41, 6.06, 22.85], [-6.82, 3.75, 23.29], [-6.81, 0.29, 23.3], [-9.84, 3.7, 24.04], [-9.84, 0.33, 24.04], [-11.23, 6.05, 24.87], [-9.09, 2.01, 25.7], [-0.19, 8.08, 24.9], [-0.18, 4.03, 24.89], [-8.8, 6.06, 25.1], [-5.47, 2.04, 25.75], [-7.74, 4.16, 26.13], [-7.75, 7.96, 26.1], [-6.49, 2.58, 48.72], [-8.42, 4.3, 48.36], [-8.41, 0.39, 48.51], [-10.35, 6.23, 48.49], [-8.42, 4.45, 45.8], [-10.35, 6.36, 45.78], [-10.35, 2.29, 45.91], [-8.42, 0.15, 45.68], [-6.49, 6.38, 42.96], [-8.42, 0.2, 42.89], [-8.42, 4.24, 42.89], [-10.35, 2.1, 42.81], [-8.42, 0.29, 40.12], [-10.35, 2.19, 40.04], [-10.35, 6.23, 40.04], [-8.42, 4.09, 39.97], [-6.49, 2.28, 37.27], [-8.42, 4.18, 37.2], [-8.42, 0.14, 37.2], [-10.35, 6.08, 37.12], [-8.42, 4.27, 34.43], [-10.35, 6.17, 34.36], [-10.35, 2.13, 34.35], [-8.42, 8.07, 34.28], [-6.5, 6.24, 31.62], [-8.53, 0.01, 31.62], [-8.47, 4.11, 31.5], [-10.33, 1.87, 31.36], [-8.29, 0.11, 28.69], [-6.46, 2.07, 29.13], [-6.38, 6.0, 28.91], [-8.33, 3.94, 28.65], [-10.35, 2.58, 48.72], [-0.7, 4.3, 48.36], [-0.7, 0.39, 48.51], [-2.64, 6.23, 48.49], [-0.71, 4.45, 45.8], [-2.63, 6.36, 45.78], [-2.63, 2.29, 45.91], [-0.71, 0.15, 45.68], [-10.35, 6.38, 42.96], [-0.7, 0.2, 42.89], [-0.7, 4.24, 42.89], [-2.63, 2.1, 42.81], [-0.7, 0.29, 40.12], [-2.63, 2.19, 40.04], [-2.63, 6.23, 40.04], [-0.7, 4.09, 39.97], [-10.35, 2.28, 37.27], [-0.7, 4.18, 37.2], [-0.7, 0.14, 37.2], [-2.63, 6.08, 37.12], [-0.7, 4.27, 34.43], [-2.63, 6.17, 34.36], [-2.63, 2.13, 34.35], [-0.7, 8.07, 34.28], [-10.38, 6.25, 31.54], [-0.71, 0.17, 31.42], [-0.7, 4.03, 31.18], [-2.65, 1.91, 31.28], [-0.74, 0.07, 28.38], [-9.96, 2.02, 27.9], [-10.34, 6.03, 28.68], [-0.81, 3.87, 28.3], [-2.63, 2.58, 48.72], [-4.56, 4.3, 48.36], [-4.55, 0.39, 48.51], [-6.49, 6.23, 48.49], [-4.57, 4.45, 45.8], [-6.49, 6.36, 45.78], [-6.49, 2.29, 45.91], [-4.56, 0.15, 45.68], [-2.63, 6.38, 42.96], [-4.56, 0.2, 42.89], [-4.56, 4.24, 42.89], [-6.49, 2.1, 42.81], [-4.56, 0.29, 40.12], [-6.49, 2.19, 40.04], [-6.49, 6.23, 40.04], [-4.56, 4.09, 39.97], [-2.63, 2.28, 37.27], [-4.56, 4.18, 37.2], [-4.56, 0.14, 37.2], [-6.49, 6.08, 37.12], [-4.56, 4.27, 34.43], [-6.49, 6.17, 34.36], [-6.49, 2.13, 34.35], [-4.56, 8.07, 34.28], [-2.62, 6.25, 31.52], [-4.5, 0.03, 31.44], [-4.53, 4.1, 31.34], [-6.49, 1.93, 31.56], [-4.69, 0.1, 28.7], [-2.73, 2.02, 28.13], [-2.58, 6.0, 28.82], [-4.79, 3.76, 28.44]], "relaxed_positions_A": [[-3.76, 3.92, 7.28], [-3.76, 0.13, 7.28], [-5.68, 6.06, 7.72], [-2.74, 2.03, 8.09], [-5.59, 8.04, 8.18], [-5.59, 4.09, 8.18], [-3.02, 6.07, 8.02], [-0.25, 2.02, 8.32], [-1.66, 4.44, 9.29], [-1.66, 7.68, 9.29], [-4.66, 4.36, 9.91], [-4.66, 7.76, 9.91], [-3.11, 2.02, 10.39], [-0.28, 6.06, 10.86], [-2.87, 8.08, 10.95], [-2.87, 4.04, 10.95], [-5.53, 2.02, 11.01], [-2.69, 6.06, 11.51], [-1.19, 3.58, 12.12], [-1.19, 0.46, 12.12], [-4.07, 3.61, 12.62], [-4.07, 0.43, 12.62], [-5.6, 6.06, 13.22], [-2.64, 2.02, 13.72], [-5.79, 0.0, 13.78], [-5.79, 4.04, 13.78], [-3.15, 6.06, 13.84], [-0.19, 2.02, 14.34], [-1.71, 4.47, 14.94], [-1.71, 7.66, 14.94], [-4.61, 4.47, 15.46], [-4.61, 7.66, 15.46], [-3.08, 2.02, 16.05], [-0.25, 6.06, 16.55], [-2.89, 0.0, 16.62], [-2.89, 4.04, 16.62], [-5.53, 2.02, 16.68], [-2.71, 6.06, 17.18], [-1.18, 3.61, 17.77], [-1.18, 0.43, 17.77], [-4.07, 3.61, 18.3], [-4.07, 0.43, 18.3], [-5.6, 6.06, 18.89], [-2.64, 2.02, 19.39], [-5.79, 0.0, 19.45], [-5.79, 4.04, 19.45], [-3.15, 6.06, 19.52], [-0.19, 2.02, 20.02], [-1.71, 4.47, 20.61], [-1.71, 7.66, 20.61], [-4.6, 4.45, 21.13], [-4.6, 7.68, 21.13], [-3.07, 2.02, 21.77], [-0.27, 6.06, 22.15], [-2.91, 0.01, 22.33], [-2.91, 4.03, 22.33], [-5.49, 2.02, 22.31], [-2.75, 6.06, 22.8], [-1.02, 3.86, 23.18], [-1.03, 0.17, 23.19], [-4.06, 3.78, 24.05], [-4.05, 0.27, 24.08], [-5.62, 6.07, 24.98], [-2.87, 1.98, 25.71], [-5.97, 0.13, 25.08], [-5.98, 3.94, 25.04], [-3.14, 6.06, 25.07], [-0.2, 2.01, 25.27], [-1.88, 4.27, 26.04], [-1.88, 7.82, 26.06], [-9.55, 3.92, 7.28], [-9.54, 0.13, 7.28], [-11.46, 6.06, 7.72], [-8.52, 2.03, 8.09], [-11.37, 8.04, 8.18], [-11.37, 4.09, 8.18], [-8.81, 6.07, 8.02], [-6.04, 2.02, 8.32], [-7.45, 4.44, 9.29], [-7.45, 7.68, 9.29], [-10.45, 4.36, 9.91], [-10.45, 7.76, 9.91], [-8.9, 2.02, 10.39], [-6.06, 6.06, 10.86], [-8.65, 8.08, 10.95], [-8.65, 4.04, 10.95], [-11.32, 2.02, 11.01], [-8.47, 6.06, 11.51], [-6.98, 3.58, 12.12], [-6.98, 0.46, 12.12], [-9.86, 3.61, 12.62], [-9.86, 0.43, 12.62], [-11.38, 6.06, 13.22], [-8.43, 2.02, 13.72], [0.0, 0.0, 13.78], [0.0, 4.04, 13.78], [-8.93, 6.06, 13.84], [-5.97, 2.02, 14.34], [-7.5, 4.47, 14.94], [-7.5, 7.66, 14.94], [-10.39, 4.47, 15.46], [-10.39, 7.66, 15.46], [-8.87, 2.02, 16.05], [-6.04, 6.06, 16.55], [-8.68, 0.0, 16.62], [-8.68, 4.04, 16.62], [-11.32, 2.02, 16.68], [-8.49, 6.06, 17.18], [-6.97, 3.61, 17.77], [-6.97, 0.43, 17.77], [-9.86, 3.61, 18.3], [-9.86, 0.43, 18.3], [-11.38, 6.06, 18.89], [-8.43, 2.02, 19.39], [0.0, 0.0, 19.45], [0.0, 4.04, 19.45], [-8.93, 6.06, 19.52], [-5.97, 2.02, 20.02], [-7.5, 4.47, 20.61], [-7.5, 7.66, 20.61], [-10.35, 4.46, 21.11], [-10.35, 7.67, 21.12], [-8.86, 2.02, 21.76], [-6.0, 6.07, 22.25], [-8.66, 0.03, 22.32], [-8.67, 4.02, 22.32], [-11.29, 2.01, 22.35], [-8.42, 6.06, 22.84], [-6.83, 3.74, 23.3], [-6.82, 0.3, 23.32], [-9.84, 3.72, 24.04], [-9.85, 0.31, 24.04], [-11.26, 6.05, 24.88], [-9.06, 2.01, 25.69], [-0.19, 8.08, 24.93], [-0.19, 4.03, 24.92], [-8.81, 6.07, 25.09], [-5.47, 2.05, 25.78], [-7.72, 4.17, 26.15], [-7.74, 7.95, 26.1], [-6.53, 2.5, 48.7], [-8.46, 4.22, 48.34], [-8.45, 0.3, 48.49], [-10.39, 6.15, 48.47], [-8.46, 4.37, 45.77], [-10.39, 6.28, 45.76], [-10.38, 2.21, 45.89], [-8.46, 0.07, 45.66], [-6.53, 6.3, 42.94], [-8.46, 0.12, 42.86], [-8.46, 4.16, 42.86], [-10.39, 2.02, 42.79], [-8.46, 0.21, 40.09], [-10.39, 2.11, 40.02], [-10.39, 6.15, 40.02], [-8.46, 4.01, 39.94], [-6.53, 2.2, 37.25], [-8.46, 4.1, 37.18], [-8.46, 0.06, 37.18], [-10.39, 6.0, 37.1], [-8.46, 4.19, 34.41], [-10.39, 6.09, 34.33], [-10.39, 2.05, 34.33], [-8.46, 7.99, 34.26], [-6.54, 6.17, 31.58], [-8.56, -0.02, 31.6], [-8.51, 4.1, 31.51], [-10.34, 1.87, 31.41], [-8.3, 0.12, 28.69], [-6.55, 2.09, 29.13], [-6.38, 5.96, 28.9], [-8.43, 3.98, 28.67], [-10.39, 2.5, 48.7], [-0.74, 4.22, 48.34], [-0.74, 0.3, 48.49], [-2.68, 6.15, 48.47], [-0.75, 4.37, 45.77], [-2.67, 6.28, 45.76], [-2.67, 2.21, 45.89], [-0.74, 0.07, 45.66], [-10.39, 6.3, 42.94], [-0.74, 0.12, 42.86], [-0.74, 4.16, 42.86], [-2.67, 2.02, 42.79], [-0.74, 0.21, 40.09], [-2.67, 2.11, 40.02], [-2.67, 6.15, 40.02], [-0.74, 4.01, 39.94], [-10.39, 2.2, 37.25], [-0.74, 4.1, 37.18], [-0.74, 0.06, 37.18], [-2.67, 6.0, 37.1], [-0.74, 4.19, 34.41], [-2.67, 6.09, 34.33], [-2.67, 2.05, 34.33], [-0.74, 7.99, 34.26], [-10.42, 6.22, 31.51], [-0.73, 0.18, 31.43], [-0.76, 4.0, 31.19], [-2.69, 1.91, 31.3], [-0.76, 0.1, 28.41], [-9.97, 2.03, 27.86], [-10.41, 6.04, 28.72], [-0.92, 3.92, 28.36], [-2.67, 2.5, 48.7], [-4.6, 4.22, 48.34], [-4.59, 0.3, 48.49], [-6.53, 6.15, 48.47], [-4.61, 4.37, 45.77], [-6.53, 6.28, 45.76], [-6.53, 2.21, 45.89], [-4.6, 0.07, 45.66], [-2.67, 6.3, 42.94], [-4.6, 0.12, 42.86], [-4.6, 4.16, 42.86], [-6.53, 2.02, 42.79], [-4.6, 0.21, 40.09], [-6.53, 2.11, 40.02], [-6.53, 6.15, 40.02], [-4.6, 4.01, 39.94], [-2.67, 2.2, 37.25], [-4.6, 4.1, 37.18], [-4.6, 0.06, 37.18], [-6.53, 6.0, 37.1], [-4.6, 4.19, 34.41], [-6.53, 6.09, 34.33], [-6.53, 2.05, 34.33], [-4.6, 7.99, 34.26], [-2.66, 6.19, 31.5], [-4.54, -0.02, 31.38], [-4.56, 4.09, 31.45], [-6.48, 1.93, 31.58], [-4.68, 0.05, 28.7], [-2.75, 2.01, 28.2], [-2.62, 6.04, 28.81], [-4.94, 3.68, 28.26]], "largest_force_eV_per_A": 0.057}, "run_times": ["structure search with the learned potential PET-MAD and D3 (236 atoms): 421 s on 16 vCPUs (AMD EPYC).", "r²SCAN+rVV10 potentials and edges of a bulk crystal in our DFT code, 2 runs (4 to 20 atoms): 5 to 11 s each on 16 vCPUs (AMD EPYC).", "HSE06 band edges of a bulk crystal in our DFT code (20 atoms): 10 s on 60 vCPUs (AMD EPYC).", "HSE06 band edges of a bulk crystal in our DFT code (4 atoms): 5 s on 16 vCPUs (AMD EPYC).", "r²SCAN+rVV10 relaxation of a slab in our DFT code, 5 runs (96 to 236 atoms): 129 to 1,171 s each on 16 vCPUs (Intel Xeon).", "r²SCAN+rVV10 single point of a slab in our DFT code, 5 runs (96 to 236 atoms): 74 to 726 s each on 16 vCPUs (Intel Xeon)."]}